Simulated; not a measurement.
{"formula": "HgIr2S4", "space_group": "Fd-3m", "property": "lattice thermal conductivity", "of": {"temperature_K": 600}, "method": {"name": "the phonons' Boltzmann equation with three-phonon, four-phonon and isotope scattering, and wave-like tunnelling between branches, on forces from r²SCAN", "program": "The DFT code, phono3py 4.13 and FourPhonon 1.3, with our own scripts for the force constants", "known_error": "In our test of r²SCAN near 300 K on 44 crystals that are bonded in three dimensions, it lay typically 13% above single crystals' measured values and 50% above polycrystals', and one in ten was off by a factor of 2."}, "notes": ["The crystal is taken as perfectly ordered, and any mixing of its elements on one kind of site, as in a solid solution, would usually lower the conductivity, and greatly if their masses differ widely.", "The conductivity is a mean over directions, for the perfect lattice as it is at 0 K, whether or not that survives to this temperature.", "The force constants were fitted to the forces in 44 randomly displaced supercells, with Born charges found by perturbation theory with r²SCAN.", "The strongest bonds set the cubic forces' share, which says little of a loosely held atom.", "The carriers' medians are weighted by the heat that each mode carries, and that of the free path needn't be the product of the other two. These medians follow whichever modes still carry the heat, so more scattering can raise them.", "Branches are counted from the lowest at each wavevector.", "The phonons' mesh has 729 wavevectors, and a listed mode's share of the heat is that of all its equivalent wavevectors together. The modes nearest Γ also stand for the longer waves that the mesh misses, so their shares, and those of the lowest frequencies, depend on the mesh. The four-phonon rates are sampled at random, so the lifetime and share of a mode that is scattered mostly that way can be far off.", "Tunnelling between branches is in the conductivity, and is left out of the shares of the heat and of the medians.", "Wavevectors q are in the reciprocal axes of the conventional cell.", "The values leave out spin–orbit coupling."], "caution": "The crystal's structure or ground state is in some doubt; see the notes after the results.", "structure": {"origin_choice": 2, "cell": {"a": 10.242}, "sites": [["Hg", "8a", 0.125, 0.125, 0.125], ["Ir", "16d", 0.5, 0.5, 0.5], ["S", "32e", 0.2691, 0.2691, 0.2691]], "relaxed_in": "r²SCAN", "starting_structure": "a guess, made by putting other elements into a structure that a learned potential had relaxed, and scaling its cell"}, "values": {"conductivity_W_per_m_K": 3.2, "isotopically_pure_conductivity_W_per_m_K": 3.2, "conductivity_in_100_nm_grains_W_per_m_K": 2.2, "frequency_below_which_heat_is_carried_in_100_nm_grains_cm-1": {"50%": 87, "90%": 164}, "percent_of_heat_by_the_lowest_three_branches_in_100_nm_grains": 41, "lattice_thermal_diffusivity_mm2_per_s": 1.5, "isochoric_heat_capacity_MJ_per_m3_K": 2.09, "heat_carriers": {"median_free_path_nm": 24, "median_speed_km_per_s": 2.1, "median_lifetime_ps": 15, "percent_of_heat_capacity_that_carries_half_the_heat": 0.93}, "frequency_below_which_heat_is_carried_cm-1": {"50%": 41, "90%": 156}, "percent_of_heat_by_frequency_cm-1": {"0 to 20": 19, "20 to 40": 31, "40 to 60": 9, "60 to 80": 2, "80 to 100": 13, "100 to 120": 4, "120 to 140": 4, "140 to 160": 12, "160 to 180": 4, "over 180": 4}, "percent_of_heat_by_branch": {"1": 23, "2": 22, "3": 14, "4": 0, "5": 0, "6": 0, "7 to 42": 41}, "modes_that_carry_the_most_heat": [{"branch": 3, "at": "q = (1/9, 1/9, 1/9)", "equivalent_wavevectors": 8, "frequency_cm-1": 28, "speed_km_per_s": 4.3, "lifetime_ps": 33, "percent_of_heat": 6.3}, {"branch": 1, "at": "q = (1/9, 1/9, 1/9)", "equivalent_wavevectors": 8, "frequency_cm-1": 13, "speed_km_per_s": 2.1, "lifetime_ps": 130, "percent_of_heat": 5.9}, {"branch": 2, "at": "q = (1/9, 1/9, 1/9)", "equivalent_wavevectors": 8, "frequency_cm-1": 13, "speed_km_per_s": 2.1, "lifetime_ps": 130, "percent_of_heat": 5.9}, {"branch": 1, "at": "q = (2/9, 0, 0)", "equivalent_wavevectors": 6, "frequency_cm-1": 18, "speed_km_per_s": 2.4, "lifetime_ps": 83, "percent_of_heat": 3.4}, {"branch": 2, "at": "q = (2/9, 0, 0)", "equivalent_wavevectors": 6, "frequency_cm-1": 18, "speed_km_per_s": 2.4, "lifetime_ps": 83, "percent_of_heat": 3.4}, {"branch": 2, "at": "q = (1/3, 1/9, 1/9)", "equivalent_wavevectors": 24, "frequency_cm-1": 27, "speed_km_per_s": 2.1, "lifetime_ps": 34, "percent_of_heat": 3.2}, {"branch": 1, "at": "q = (1/3, 1/9, 1/9)", "equivalent_wavevectors": 24, "frequency_cm-1": 27, "speed_km_per_s": 2.2, "lifetime_ps": 29, "percent_of_heat": 3.2}, {"branch": 3, "at": "q = (2/9, 0, 0)", "equivalent_wavevectors": 6, "frequency_cm-1": 31, "speed_km_per_s": 4.1, "lifetime_ps": 26, "percent_of_heat": 3.2}], "heat_capacity_weighted_anharmonic_linewidth_percent_of_frequency": 2.6, "cubic_forces_at_classical_thermal_displacements_percent_of_harmonic": 18, "four_phonon_percent_of_heat_carrying_phonons_scattering": 16, "tunnelling_percent_of_conductivity": 8}, "ground_state": {"method": "r²SCAN", "program": "dft", "energy_above_hull_meV_per_atom": 0, "magnetic_order": "none"}, "notes_on_the_results": {"notes": ["The conductivity would be 22% higher without four-phonon scattering, and 1% higher in the relaxation-time approximation.", "Our own correction for the longest sound waves, which phono3py's mesh samples poorly, gives 13% of the conductivity.", "The grains' walls are taken to scatter every phonon. The conductivity in grains includes 0.24 W/(m K) of tunnelling, which was calculated again with the walls' scattering added to the modes' widths.", "Tunnelling isn't calculated again for the mean values without four-phonon scattering and with one isotope of each element, but is held at 0.25 W/(m K).", "By the fitted force constants, the lowest optical mode at Γ is 60 cm⁻¹, with 98% of its kinetic energy on Hg; and the lowest mode of the waves that double the cell, at L, is 46 cm⁻¹, moving the atoms mostly across the wavevector, with 62% of its kinetic energy on Hg, 27% on Ir and 11% on S. A mode can be low because its atoms are heavy, so these shares needn't show which atom is held most loosely.", "A separate calculation of its harmonic spectrum, by frozen waves, found no imaginary mode at its own wavevectors.", "The remaining notes are on the crystal's structure and ground state.", "Without spin–orbit coupling, a narrow gap in r²SCAN of a compound of Sb, Te, Hg or Tl can be too wide as well as too narrow."]}, "run_times": {"this_property": ["Drawing of randomly displaced supercells: 1 s on 4 vCPUs (Intel Xeon).", "r²SCAN single point, 48 runs: from 9 s (42 atoms, 9 k-points) to 48 s (70 atoms, 12 k-points) on 16 vCPUs (Intel Xeon), summing to 20 min.", "r²SCAN DFPT permittivity and Born charges with their ground state (14 atoms, 5×5×5 k-mesh, further k-points of its own for the field's response): 27 s on 16 vCPUs (Intel Xeon).", "phono3py and FourPhonon, phonon Boltzmann transport with three-phonon scattering and randomly sampled four-phonon processes, after a fit of force constants to given forces (14 atoms, 729 three-phonon q-points): 84 s on 16 vCPUs (Intel Xeon).", "Together these used 5.9 vCPU-hours."]}}